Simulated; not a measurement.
{"title": "Ordered monolayers of R–PO(OH)₂ (R = biphenyl-4-yl) on bare rutile SnO₂(110)", "method": "Plane-wave PAW DFT in VASP 6.6.1, at 0 K with no vibrations. rev-vdW-DF2 relaxed the structures, and r²SCAN+rVV10, optB88-vdW and BEEF-vdW are single points on those. The three vdW-DFs use VASP's recommended PAW datasets at 500 eV, and r²SCAN+rVV10 harder ones at 600 eV. The single points have real-space projectors, a dipole correction and on a metal a finer mesh of k-points than the relaxations. Smearing is Gaussian, of 0.15 eV on a metal and otherwise 0.03, and energies are extrapolated to none. At each density, rigid molecules with extended chains were packed from random starts, the learned potential PET-MAD-S with D3 relaxed and varied the best of those, and DFT relaxed the lowest few. The free molecule is the lowest of up to four conformers, with its chain extended. A second search on the potential began from the lowest arrangements of the heads and their protons that it had found with ethyl tails.", "known_errors": "This kind of calculation missed our marks against measured monolayers, each of which was compared at its measured density, or else at the one with the lowest energy per molecule. For 33 layers the change of work function was off by 0.5 to 0.6 eV (69 to 87%, by the functional), mostly too negative, which is about as poor as guessing one value. Only 8 of those were measured from a clean face, and there rev-vdW-DF2 was off by 0.4 eV (56%). The tilts of 22 were off by 23° (109%), mostly too large. The thicknesses of 13 were off by 18%, and the densities of 18 by 19%, both mostly too small. The energies are unchecked. A second, harder search of 55 random layers found a packing over 0.1 eV lower for 3 of them, by up to 0.3 eV (16%). It moved their changes of work function, which depend strongly on the packing, by about 0.14 eV (12%) on average, and by up to 1.6 eV. Finer k-points moved 16 layers' energies by at most 0.02 eV (0.3% on average). The layer is a perfect crystal with at most three molecules in its cell, on a flat face. So small a cell can space the heads unevenly, which overstates a layer's crowding. A real layer has disordered chains, domains and pinholes, and may rebuild the face, as thiolates do on Cu, Ag and Au by binding adatoms. The search started from the stated form of the head, with acidic protons free to move, so another form may be lower. No barrier to forming the layer, or to its falling apart, was calculated. The energies leave out the entropy that a gas loses on binding, and any solvent, so they don't by themselves say which density forms. ", "face": {"name": "bare rutile SnO₂(110)", "made": "The slab was cut from the bulk crystal, with 4 trilayers, of which the lowest 2 are held. Its back is bare and relaxed. It keeps the lattice constants of r²SCAN+rVV10, and was relaxed again in each layer's own cell.", "caveat": "Binding on this face changes with the number of layers. On the bare slab, split water is bound about 0.1 eV (6%) more weakly than with five or six."}, "molecule": {"formula": "C₁₂H₁₁O₃P", "smiles": "OP(=O)(O)c1ccc(cc1)c1ccccc1", "R": "biphenyl-4-yl"}, "equation": "R–PO(OH)₂ → RPO₃H* + H*", "notation": "* marks what is on the face, and a negative energy is downhill from the clean face and the gas. The H* is on one of the face's anions. A tilt is from the face's normal, and the thickness runs from the clean face's highest atom to each molecule's highest, both other than H, and is averaged over the cell's molecules. The change of work function is that of the vacuum level over the face, against that under the slab. It leaves out band bending.", "layers": [{"molecules_per_nm²": 4.66, "area_per_molecule_Å²": 21.5, "molecules_in_the_cell": 2, "k_points": "3×3", "energy_of_the_equation_per_molecule_eV": {"rev-vdW-DF2": -3.1, "r²SCAN+rVV10": -3.47, "optB88-vdW": -3.51, "BEEF-vdW": -2.35}, "energy_per_area_in_rev-vdW-DF2_eV_per_nm²": -14.5, "change_of_work_function_eV": {"r²SCAN+rVV10": -2.64}, "tilt_of_each_tail_degrees": [12, 11], "thickness_Å": 10.7, "each_molecule's_bonds_to_the_face_Å": ["none", "O–Sn 2.13, O–Sn 2.17"], "packings_relaxed_with_the_potential": 476, "DFT's_other_packings_above_it_eV_per_molecule": [0.01, 0.14], "notes_on_the_results": {"doubts": ["Not every molecule has a bond to the face, going by distances.", "Protons moved as it relaxed. In each cell the molecules have given 1 to the face, where by the equation they give 2. The values are of the relaxed structure."]}}, {"molecules_per_nm²": 3.11, "area_per_molecule_Å²": 32.2, "molecules_in_the_cell": 2, "k_points": "2×3", "energy_of_the_equation_per_molecule_eV": {"rev-vdW-DF2": -3.81, "r²SCAN+rVV10": -4.3, "optB88-vdW": -4.19, "BEEF-vdW": -3.22}, "energy_per_area_in_rev-vdW-DF2_eV_per_nm²": -11.9, "change_of_work_function_eV": {"r²SCAN+rVV10": -1.9}, "tilt_of_each_tail_degrees": [49, 37], "thickness_Å": 8.4, "each_molecule's_bonds_to_the_face_Å": ["O–Sn 2.08", "O–Sn 2.09, O–Sn 2.12"], "packings_relaxed_with_the_potential": 479, "DFT's_other_packings_above_it_eV_per_molecule": [0.01, 0.01], "doubts": ["Some of these results are doubtful; see the notes after them."], "notes_on_the_results": {"doubts": ["A proton has passed between the cell's heads, which hold 0 and 2 acidic H, so the equation gives only their average form."]}}, {"molecules_per_nm²": 2.33, "area_per_molecule_Å²": 42.9, "molecules_in_the_cell": 1, "k_points": "3×3", "energy_of_the_equation_per_molecule_eV": {"rev-vdW-DF2": -4.18, "r²SCAN+rVV10": -4.78, "optB88-vdW": -4.55, "BEEF-vdW": -3.6}, "energy_per_area_in_rev-vdW-DF2_eV_per_nm²": -9.7, "change_of_work_function_eV": {"r²SCAN+rVV10": -0.67}, "tilt_of_each_tail_degrees": [57], "thickness_Å": 6.6, "each_molecule's_bonds_to_the_face_Å": ["O–Sn 2.05, O–Sn 2.06"], "packings_relaxed_with_the_potential": 235, "DFT's_other_packings_above_it_eV_per_molecule": [0.09, 0.11], "doubts": ["Some of these results are doubtful; see the notes after them."], "notes_on_the_results": {"doubts": ["Protons moved as it relaxed. In each cell the molecules have given 2 to the face, where by the equation they give 1. The values are of the relaxed structure.", "The layer closes the slab's gap, so electrons pass between the molecules and the slab. These functionals' gaps are too small, so the change of work function may be far off: for a thiol on SnO₂ that transfer made about 1 eV (40%) of it."]}}], "between_the_densities": {"molecules_per_nm²_with_the_lowest_energy_per_molecule": {"rev-vdW-DF2": 2.33, "r²SCAN+rVV10": 2.33, "optB88-vdW": 2.33, "BEEF-vdW": 2.33}, "one_density_is_within_0.05_eV_of_the_lowest_in_every_method": true, "energy_of_each_added_molecule_eV": {"from 2.33 to 3.11 per nm²": {"rev-vdW-DF2": -2.7, "r²SCAN+rVV10": -2.8, "optB88-vdW": -3.1, "BEEF-vdW": -2.1}, "from 3.11 to 4.66 per nm²": {"rev-vdW-DF2": -1.7, "r²SCAN+rVV10": -1.8, "optB88-vdW": -2.2, "BEEF-vdW": -0.6}}, "note": "An added molecule's energy is a small difference between two layers, which magnifies their errors several times."}, "structure_of_one_layer": {"molecules_per_nm²": 3.11, "cell_Å": [[7.864, 5.499, 0.0], [-3.845, 5.499, 0.0], [0.0, 0.0, 42.0]], "atoms_Å": ["O 5.94 8.25 1.00 held", "Sn 7.86 5.50 2.57 held", "Sn -0.61 3.67 2.16 held", "O 0.59 1.94 2.29 held", "O -1.82 5.39 2.29 held", "O 5.94 8.25 3.62 held", "O 7.86 5.50 4.56 held", "Sn 5.94 8.25 5.63 held", "Sn 1.31 0.92 5.90 held", "O -1.37 4.74 5.74 held", "O 0.14 2.59 5.75 held", "O 7.86 5.50 7.17 held", "O 5.94 8.25 7.77", "Sn 7.85 5.49 9.25", "Sn -0.61 3.67 9.10", "O 0.57 1.98 9.22", "O -1.79 5.35 9.22", "O 5.93 8.23 10.43", "O 3.96 10.96 11.32", "Sn 5.95 8.26 12.50", "Sn 1.31 0.91 12.52", "O -1.37 4.74 12.42", "O 0.15 2.59 12.45", "O 7.93 5.50 13.96", "O 0.70 4.58 1.00 held", "Sn 2.62 1.83 2.57 held", "Sn 2.01 5.50 2.16 held", "O 3.22 3.77 2.29 held", "O 0.80 7.23 2.29 held", "O 0.70 4.58 3.62 held", "O 2.62 1.83 4.56 held", "Sn 0.70 4.58 5.63 held", "Sn 3.93 2.75 5.90 held", "O 1.25 6.58 5.74 held", "O 2.76 4.42 5.75 held", "O 2.62 1.83 7.17 held", "O 0.70 4.58 7.77", "Sn 2.63 1.84 9.24", "Sn 2.01 5.50 9.10", "O 3.19 3.82 9.18", "O 0.84 7.18 9.18", "O 0.71 4.59 10.44", "O -1.18 7.36 11.30", "Sn 0.69 4.60 12.52", "Sn 3.95 2.78 12.68", "O 1.25 6.57 12.58", "O 2.74 4.44 12.61", "O 2.60 1.75 13.95", "O 3.32 6.41 1.00 held", "Sn 5.24 3.67 2.57 held", "Sn 4.63 7.33 2.16 held", "O 5.84 5.60 2.29 held", "O 3.42 9.06 2.29 held", "O 3.32 6.41 3.62 held", "O 5.24 3.67 4.56 held", "Sn 3.32 6.42 5.63 held", "Sn 6.55 4.58 5.90 held", "O 3.87 8.41 5.74 held", "O 5.38 6.25 5.75 held", "O 5.24 3.67 7.17 held", "O 3.32 6.41 7.77", "Sn 5.24 3.67 9.26", "Sn 4.63 7.33 9.09", "O 5.80 5.65 9.17", "O 3.45 9.01 9.18", "O 3.33 6.42 10.47", "O 1.39 9.18 11.31", "Sn 3.31 6.43 12.56", "Sn 6.51 4.56 12.71", "O 3.90 8.42 12.62", "O 5.38 6.29 12.65", "O 5.22 3.66 13.99", "O 3.24 6.49 14.63", "P 3.88 5.98 15.92", "O 3.92 4.42 16.03", "O 5.38 6.45 16.05", "C 2.92 6.67 17.24", "C 1.52 6.64 17.14", "C 0.75 7.30 18.09", "C 1.35 8.02 19.14", "C 2.75 8.02 19.24", "C 3.54 7.35 18.30", "C 0.52 8.78 20.09", "C 0.88 8.92 21.44", "C 0.10 9.66 22.33", "C -1.06 10.30 21.87", "C -1.43 10.18 20.53", "C -0.66 9.42 19.65", "H 5.62 7.27 15.48", "H 1.04 6.13 16.30", "H -0.34 7.27 18.00", "H 3.24 8.59 20.03", "H 4.63 7.40 18.37", "H 1.79 8.42 21.81", "H 0.41 9.75 23.37", "H -1.66 10.89 22.56", "H -2.32 10.69 20.16", "H -0.94 9.37 18.60", "O 0.44 4.47 14.60", "P -0.28 3.32 15.36", "O -1.62 2.89 14.60", "O 0.61 2.11 15.60", "C -0.93 4.00 16.89", "C -0.45 3.67 18.16", "C -1.04 4.23 19.29", "C -2.13 5.12 19.18", "C -2.61 5.42 17.89", "C -2.02 4.87 16.77", "C -2.76 5.76 20.36", "C -4.15 5.98 20.40", "C -4.73 6.63 21.48", "C -3.94 7.08 22.54", "C -2.56 6.86 22.52", "C -1.97 6.21 21.44", "H -0.10 0.64 14.71", "H 0.39 2.98 18.27", "H -0.68 3.95 20.29", "H -3.44 6.12 17.76", "H -2.40 5.12 15.78", "H -4.77 5.63 19.57", "H -5.82 6.77 21.50", "H -4.40 7.59 23.39", "H -1.94 7.23 23.33", "H -0.89 6.08 21.41", "H 4.53 4.03 15.25", "H 2.05 2.09 14.72"]}, "run_times": ["rev-vdW-DF2 relaxation of a molecule in VASP, with the learned potential PET-MAD-S choosing the steps, 3 runs (27 atoms): 525 to 1,001 s each on 32 vCPUs (AMD EPYC).", "single points of a molecule in VASP, in rev-vdW-DF2, optB88-vdW, BEEF-vdW (27 atoms): 571 s on 32 vCPUs (AMD EPYC).", "single points of a molecule in VASP, in r²SCAN+rVV10 (27 atoms): 366 s on 32 vCPUs (AMD EPYC).", "search over packings with the learned potential PET-MAD-S and D3, 20 runs (74 to 126 atoms): 943 to 2,437 s each on 32 vCPUs (AMD EPYC, Intel Xeon).", "rev-vdW-DF2 relaxation in VASP, with the learned potential PET-MAD-S choosing the steps, 12 runs (72 to 126 atoms): 635 to 2,783 s each on 32 vCPUs (AMD EPYC, Intel Xeon).", "rev-vdW-DF2 relaxation in VASP, with the learned potential PET-MAD-S choosing the steps, 4 runs (48 atoms): 677 to 898 s each on 16 vCPUs (AMD EPYC).", "single points in VASP, in rev-vdW-DF2, optB88-vdW, BEEF-vdW, 4 runs (72 to 126 atoms): 790 to 1,926 s each on 32 vCPUs (AMD EPYC).", "single points in VASP, in r²SCAN+rVV10, 6 runs (48 to 126 atoms): 1,171 to 3,836 s each on 32 vCPUs (AMD EPYC, Intel Xeon).", "single points in VASP, in rev-vdW-DF2, with spin, 3 runs (75 to 126 atoms): 484 to 891 s each on 32 vCPUs (AMD EPYC, Intel Xeon).", "single points in VASP, in rev-vdW-DF2, optB88-vdW, BEEF-vdW, 2 runs (48 atoms): 855 to 1,144 s each on 16 vCPUs (AMD EPYC, Intel Xeon).", "search over packings with the learned potential PET-MAD-S and D3, 10 runs (61 to 75 atoms): 212 to 565 s each on 16 vCPUs (AMD EPYC, Intel Xeon)."]}